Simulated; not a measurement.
{"property": "nucleation of a metal on a surface: a small cluster, flat against heaped", "metal": "Mo", "atoms": 2, "substrate": "α-cristobalite SiO₂(101) with 4.9 Si–H per nm²", "series": ["Mo clusters on α-cristobalite SiO₂(101) with 4.9 Si–H per nm², by the number of atoms", "Clusters of 2 atoms on α-cristobalite SiO₂(101) with 4.9 Si–H per nm², by the metal", "Clusters of 2 Mo atoms, by the substrate"], "slab": "The slab was cut from the bulk crystal, with two sheets of tetrahedra. Its lowest layers are held at the bulk's places, and their cut bonds are capped with H. Its top was annealed with the learned potential PET-MAD-S 1.6, and r²SCAN+rVV10 then chose among several forms. Its cell has 104 atoms.", "method": "Plane-wave PAW DFT, with a dipole correction, a 2×2 k-mesh and 0.03 eV of Gaussian smearing, from which the energies are extrapolated to none. r²SCAN+rVV10 (cutoff 570 eV) chose the structures. PBEsol (510 eV) and rev-vdW-DF2 (510 eV) relaxed those again wherever they give a value, with no wider search. All are on r²SCAN+rVV10's lattice. HSE06+D3(BJ) (510 eV) gives single points on r²SCAN+rVV10's structures. In the DFT code each final energy had a search for lower electronic states with collinear spins, which doesn't try every magnetic order. There is no spin–orbit, zero-point or thermal term, and no vibrations were calculated. The free atom is in each method's lowest state, which needn't be the real atom's.", "search": "The learned potentials PET-MAD-S v1.6.0 and PET-OMat-S v1.0.0 (with D3) and a third one relaxed 350 random, grown and altered starts, and any that split or came within 4.3 Å of its periodic image was dropped. r²SCAN+rVV10 at 450 eV on a 1×1 k-mesh shifted off Γ began to relax 18 of their low structures, and went on with 9, of which 5 had the full settings. A potential also chose some of the relaxations' steps, but every structure here ends on DFT's own forces (at most 0.06 eV/Å, or 0.08 in the other relaxed methods).", "definitions": "A cluster is heaped if an atom sits on top of others, or stands over 1.2 Å above one and clearly further from the slab, so an upright one counts. Any other is called flat, and can be tilted, puckered or even three-dimensional. Either may be a saddle. One under which a bond of the slab has parted counts apart, as reacted. Reactions, alloying and defects weren't searched for. But for their difference, the energies are of the lower of flat and heaped, and a positive binding is a gain.", "known_errors": "This method missed our own marks against measurements. In r²SCAN+rVV10, dimers' binding on metals had a median error of 47% (0.09 eV; always guessing the measured median gives 34%), too strong in 6 of 14, with the right sign in 10 of 11 changes over 0.1 eV. Lone atoms' binding, nearly all on metals, had a median error of 26% (0.53 eV; always guessing the measured median gives 15%), too strong in 21 of 26, with the right sign in 48 of 62 changes over 0.1 eV. Whether the flat cluster of six is the lower gave the observed wetting in 50 of 59 pairs, and wrongly said 'wets' in 9 and 'does not wet' in 0, while guessing that metals alone are wetted gets 50. No nitride, silica or passivated face was among these. A search of twice the effort from another seed, on 25 random pairs of this sort, ended over 0.1 eV lower for 8 of 129 structures and as much higher for 1 (by at most 1.2 eV, or 11% of that one's binding against free atoms). It found 6 forms that the first hadn't, and missed 3. With a denser mesh (and a metal one layer thicker) or a wider sheet, the binding per atom of 12 clusters of four against free atoms moved by at most 0.09 eV (2%). Heaped less flat moved by at most 0.11 eV (10% of its mean size), but for one case whose new search missed the lowest heap, by 2.0 eV.", "doubts": ["Some of these results are doubtful; see the notes after them."], "energies_eV": {"heaped less flat, for the whole cluster (positive if flat is lower)": {"r²SCAN+rVV10": 0.07, "PBEsol": -0.09, "rev-vdW-DF2": 0.08, "HSE06+D3(BJ)": 0.09}, "binding per atom, against lone adatoms": {"r²SCAN+rVV10": 1.27, "PBEsol": 2.36, "rev-vdW-DF2": 2.18, "HSE06+D3(BJ)": 1.13}, "binding of the last atom, against a lone adatom": {"r²SCAN+rVV10": 2.54, "PBEsol": 4.73, "rev-vdW-DF2": 4.36, "HSE06+D3(BJ)": 2.27}, "energy per atom over the bulk metal": {"r²SCAN+rVV10": 4.48, "PBEsol": 4.63, "rev-vdW-DF2": 4.36}, "binding per atom, against free atoms": {"r²SCAN+rVV10": 1.51, "PBEsol": 2.49, "rev-vdW-DF2": 2.4, "HSE06+D3(BJ)": 1.51}}, "agreement_on_the_sign": {"heaped less flat, for the whole cluster (positive if flat is lower)": "the methods disagree", "binding per atom, against lone adatoms": "all 4 methods agree"}, "reacted_over_the_lowest_intact_in_r²SCAN+rVV10_eV": -1.8, "structures_in_r²SCAN+rVV10": {"surface_cell_ang": [[12.86, 0.0], [-2.05, 12.69]], "flat": {"shape": "a line", "raised_atoms": 0, "distances_between_neighbours_ang": [2.01], "each_atom's_nearest_in_the_slab_ang": ["O 3.67", "O 2.63"], "heights_over_the_clean_slab's_highest_atom_but_H_ang": [2.92, 2.32], "largest_move_of_a_slab_atom_but_H_ang": 0.05, "bader_charge_e": 0.1, "atoms'_Hirshfeld_moments_muB": [2.6, -2.5], "moment_of_the_cell_muB": 0.0, "highest_filled_and_lowest_empty_level_on_the_mesh_from_the_vacuum_eV": [-4.33, -2.07], "binding_within_the_cluster_lifted_off_and_frozen_eV": 2.59, "binding_of_that_frozen_cluster_to_the_slab_eV": 0.43, "distance_to_its_periodic_image_ang": 11.1, "atoms_from_its_middle_ang": ["Mo -0.90 0.32 0.30", "Mo 0.90 -0.32 -0.30"], "nearest_slab_atoms_ang": ["O 0.98 -1.59 -2.60", "O 2.10 0.72 -3.18", "H -0.49 -3.15 -1.30", "H 1.26 2.64 -1.77"]}, "heaped": {"shape": "a line", "raised_atoms": 1, "distances_between_neighbours_ang": [2.02], "each_atom's_nearest_in_the_slab_ang": ["H 3.58", "H 2.30, H 2.61"], "heights_over_the_clean_slab's_highest_atom_but_H_ang": [3.68, 1.83], "largest_move_of_a_slab_atom_but_H_ang": 0.05, "bader_charge_e": 0.11, "atoms'_Hirshfeld_moments_muB": [2.6, -2.3], "moment_of_the_cell_muB": 0.0, "highest_filled_and_lowest_empty_level_on_the_mesh_from_the_vacuum_eV": [-4.1, -1.89], "binding_within_the_cluster_lifted_off_and_frozen_eV": 2.59, "binding_of_that_frozen_cluster_to_the_slab_eV": 0.37, "distance_to_its_periodic_image_ang": 12.4, "atoms_from_its_middle_ang": ["Mo -0.30 -0.27 0.92", "Mo 0.30 0.27 -0.92"], "nearest_slab_atoms_ang": ["H 1.66 -1.31 -1.89", "H 1.55 2.50 -1.42", "O -1.24 0.00 -3.30", "H -2.13 1.90 -1.89"]}, "reacted": {"shape": "a line", "distances_between_neighbours_ang": [2.09], "each_atom's_nearest_in_the_slab_ang": ["H 1.73, O 2.44, Si 2.48", "H 1.72, Si 2.50, O 2.59"], "heights_over_the_clean_slab's_highest_atom_but_H_ang": [1.36, 1.24], "slab_bonds_parted": {"H–Si": 2}, "largest_move_of_a_slab_atom_but_H_ang": 0.43, "bader_charge_e": 1.24, "atoms'_Hirshfeld_moments_muB": [-0.9, 0.9], "moment_of_the_cell_muB": 0.0, "highest_filled_and_lowest_empty_level_on_the_mesh_from_the_vacuum_eV": [-5.35, -2.94], "distance_to_its_periodic_image_ang": 11.2, "atoms_from_its_middle_ang": ["Mo 0.88 -0.57 0.06", "Mo -0.88 0.57 -0.06"], "nearest_slab_atoms_ang": ["H -0.22 1.47 1.24", "H -0.04 -1.72 0.96", "O 2.42 0.16 -1.68", "Si 0.19 -2.05 -1.80", "Si 0.13 2.42 -1.41", "O -2.71 -0.28 -1.69", "H 3.74 -1.06 0.01", "H -3.62 1.62 -0.36", "Si 1.37 0.28 -2.99", "O 0.42 1.56 -2.82", "O 0.61 -1.14 -3.14", "Si -3.69 1.05 -1.72", "Si 3.88 -0.55 -1.37", "O -1.08 3.49 -1.77"]}}, "states_in_HSE06+D3(BJ)": {"flat": {"moment_of_the_cell_muB": 0.0, "highest_filled_and_lowest_empty_level_on_the_mesh_from_the_vacuum_eV": [-4.38, -1.99]}, "heaped": {"moment_of_the_cell_muB": 0.0, "highest_filled_and_lowest_empty_level_on_the_mesh_from_the_vacuum_eV": [-4.19, -1.79]}, "clean slab": {"band_edges_from_the_vacuum_on_a_2x2_mesh_through_Gamma_eV": [-8.93, -0.38]}, "D3's_part_of_heaped_less_flat_which_can_jump_with_coordination_eV": 0.03}, "lone_adatom": {"binding_against_the_free_atom_eV": {"r²SCAN+rVV10": 0.24, "PBEsol": 0.12, "rev-vdW-DF2": 0.22, "HSE06+D3(BJ)": 0.38}, "in_r²SCAN+rVV10": {"each_atom's_nearest_in_the_slab_ang": ["O 3.31"], "heights_over_the_clean_slab's_highest_atom_but_H_ang": [2.34], "largest_move_of_a_slab_atom_but_H_ang": 0.02, "bader_charge_e": 0.09, "atoms'_Hirshfeld_moments_muB": [5.7], "moment_of_the_cell_muB": 6.0, "highest_filled_and_lowest_empty_level_on_the_mesh_from_the_vacuum_eV": [-4.54, -1.21]}}, "free_atom's_unpaired_electrons": {"r²SCAN+rVV10": 6.0, "PBEsol": 6.0, "rev-vdW-DF2": 6.0, "HSE06+D3(BJ)": 6.0}, "bulk_metal_cohesive_energy_eV": {"r²SCAN+rVV10": 5.99, "PBEsol": 7.12, "rev-vdW-DF2": 6.76}, "clean_slab_in_r²SCAN+rVV10": {"band_edges_from_the_vacuum_on_a_2x2_mesh_through_Gamma_eV": [-8.14, -0.75]}, "notes_on_the_results": {"doubts": ["With 1 and 2 Mo a reacted structure lies lower in r²SCAN+rVV10, so the intact ones that the energies use are only metastable."]}, "run_times": ["relaxations with a learned potential, and not DFT, 6 runs (105 to 106 atoms): 1 to 16 s each on one shared H100.", "search for a cluster's structures on the learned potential PET-MAD-S v1.6.0, 2 runs (105 to 106 atoms): 251 to 507 s each on 8 vCPUs (AMD EPYC, Intel Xeon).", "search for a cluster's structures on the learned potential PET-OMat-S v1.0.0, 2 runs (105 to 106 atoms): 177 to 399 s each on 8 vCPUs (Intel Xeon).", "r²SCAN+rVV10 points of a first look at a cluster, in the DFT code, 10 runs (105 to 106 atoms): 195 to 363 s each on 8 vCPUs (AMD EPYC, Intel Xeon).", "r²SCAN+rVV10 points of a first look at a cluster (first steps chosen on PET-MAD-S v1.6.0, corrected to them), in the DFT code, 9 runs (105 to 106 atoms): 144 to 545 s each on 8 vCPUs (AMD EPYC, AMD EPYC 9755, Intel Xeon).", "r²SCAN+rVV10 points of a first look at a cluster (first steps chosen on PET-OMat-S v1.0.0, corrected to them), in the DFT code, 9 runs (105 to 106 atoms): 144 to 838 s each on 8 vCPUs (AMD EPYC, AMD EPYC 9755, Intel Xeon).", "r²SCAN+rVV10 points that relax a cluster, in the DFT code, 9 runs (105 to 106 atoms): 166 to 683 s each on 8 vCPUs (AMD EPYC, AMD EPYC 9755, Intel Xeon).", "r²SCAN+rVV10 points that relax a cluster (first steps chosen on PET-MAD-S v1.6.0, corrected to them), in the DFT code, 3 runs (105 to 106 atoms): 73 to 293 s each on 8 vCPUs (AMD EPYC, Intel Xeon).", "r²SCAN+rVV10 points that relax a cluster, with the search for lower states, in the DFT code, 4 runs (105 to 106 atoms): 344 to 1,394 s each on 16 vCPUs (AMD EPYC 9755, Intel Xeon).", "r²SCAN+rVV10 points that relax a cluster, with the search for lower states (first steps chosen on PET-MAD-S v1.6.0, corrected to them), in the DFT code, 3 runs (105 to 106 atoms): 341 to 566 s each on 16 vCPUs (AMD EPYC, AMD EPYC 9755, Intel Xeon).", "PBEsol points that relax a cluster, with the search for lower states, in the DFT code, 2 runs (105 to 106 atoms): 250 to 855 s each on 16 vCPUs (Intel Xeon, Intel Xeon Platinum 8375C).", "rev-vdW-DF2 points that relax a cluster, with the search for lower states, in the DFT code, 2 runs (105 to 106 atoms): 115 to 440 s each on 16 vCPUs (AMD EPYC).", "HSE06+D3(BJ) single point of a cluster on its slab, with the search for lower states, in the DFT code, 3 runs (105 to 106 atoms): 37 to 45 s each on one H100.", "r²SCAN+rVV10 single points of a cluster lifted off its slab, with the search for lower states, in the DFT code, 2 runs (2 atoms): 95 to 115 s each on 8 vCPUs (AMD EPYC 9755).", "PBEsol points that relax a cluster, with the search for lower states (first steps chosen on PET-MAD-S v1.6.0, corrected to them), in the DFT code (106 atoms): 304 s on 16 vCPUs (AMD EPYC).", "rev-vdW-DF2 points that relax a cluster, with the search for lower states (first steps chosen on PET-MAD-S v1.6.0, corrected to them), in the DFT code (106 atoms): 264 s on 16 vCPUs (AMD EPYC).", "r²SCAN+rVV10 relaxation of a clean slab (104 atoms): 216 s on 16 vCPUs (Intel Xeon).", "test of whether clusters break a slab's bonds, on the learned potential PET-MAD-S v1.6.0 (108 atoms): 328 s on 4 vCPUs (AMD EPYC).", "test of whether clusters break a slab's bonds, on the learned potential PET-OMat-S v1.0.0 (108 atoms): 100 s on 4 vCPUs (Intel Xeon).", "drawing of a cluster's random starts, 14 runs (105 to 110 atoms): 2 to 6 s each on 4 vCPUs (AMD EPYC, Intel Xeon).", "r²SCAN+rVV10 points that relax a cluster (first steps chosen on PET-OMat-S v1.0.0, corrected to them), in the DFT code, 2 runs (105 atoms): 371 to 385 s each on 8 vCPUs (AMD EPYC 9755).", "r²SCAN+rVV10 points that relax a cluster, with the search for lower states (first steps chosen on PET-OMat-S v1.0.0, corrected to them), in the DFT code (105 atoms): 827 s on 16 vCPUs (Intel Xeon).", "PBEsol relaxation of a clean slab, 2 runs (104 atoms): 31 to 261 s each on 16 vCPUs (AMD EPYC, AMD EPYC 9755).", "rev-vdW-DF2 relaxation of a clean slab, 2 runs (104 atoms): 123 to 143 s each on 16 vCPUs (AMD EPYC, AMD EPYC 9755).", "r²SCAN+rVV10 single point of a clean slab, with the search for lower states, in the DFT code (104 atoms): 122 s on 16 vCPUs (AMD EPYC).", "r²SCAN+rVV10 states of a free atom in the DFT code (1 atoms): 34 s on 8 vCPUs (AMD EPYC).", "r²SCAN+rVV10 relaxation of a bulk metal in the DFT code (1 atoms): 11 s on 8 vCPUs (AMD EPYC).", "r²SCAN+rVV10 single point of a clean slab, for its band edges, in the DFT code (104 atoms): 17 s on 32 vCPUs (Intel Xeon).", "PBEsol single point of a clean slab, with the search for lower states, in the DFT code (104 atoms): 140 s on 16 vCPUs (AMD EPYC 9755).", "PBEsol states of a free atom in the DFT code (1 atoms): 13 s on 8 vCPUs (AMD EPYC).", "PBEsol relaxation of a bulk metal in the DFT code (1 atoms): 8 s on 8 vCPUs (AMD EPYC).", "rev-vdW-DF2 single point of a clean slab, with the search for lower states, in the DFT code (104 atoms): 222 s on 16 vCPUs (Intel Xeon).", "rev-vdW-DF2 states of a free atom in the DFT code (1 atoms): 24 s on 8 vCPUs (AMD EPYC).", "rev-vdW-DF2 relaxation of a bulk metal in the DFT code (1 atoms): 8 s on 8 vCPUs (AMD EPYC).", "HSE06+D3(BJ) single point of a clean slab, with the search for lower states, in the DFT code (104 atoms): 1,295 s on 32 vCPUs (AMD EPYC 9755).", "HSE06+D3(BJ) states of a free atom in the DFT code (1 atoms): 25 s on 8 vCPUs (AMD EPYC).", "HSE06+D3(BJ) single point of a clean slab, for its band edges, in the DFT code (104 atoms): 117 s on 32 vCPUs (AMD EPYC 9755)."]}